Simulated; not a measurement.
{"formula": "Zr6Pd16Al7", "space_group": "Fm-3m", "property": "orbital make-up of the electronic states", "method": {"name": "r²SCAN, with Löwdin's projections of the states", "program": "our DFT code", "known_error": "In our tests on 61 crystals, our DFT code and VASP agreed within 0.05 eV on a centre and 1 point on a share nine times in ten, but another choice of orbitals often changes a share by 10 to 60% of itself, and typically moves a centre by 0.1 eV, or by 0.3 for an early metal's d and 0.7 for a metal's p."}, "notes": ["Our DFT code projects the states on free atoms' orbitals, made orthogonal by Löwdin's method, and our own script averages over energy, so counts and shares are approximate.", "A shell's centre is the mean energy of the middle 80% of its filled states, over all its element's atoms, and its marks are the means around their 10% and 90% points. Its count includes its share of the bonds, so a formally empty shell has one too.", "Energies are from the Fermi level, and states are counted down to −12 eV, or −17 for Zr 4d and Al 3p. A shell may have gaps between its marks, so its centre is a mean and needn't be a level. Weight in a distant band can pull a mark far out, and the centre too.", "Densities of states are of both spins, and are converged to about 5%, except beside narrow peaks and in dips. Those at the Fermi level are averaged over about 0.1 eV, so beside a steep edge they take in its tail.", "The rest of the states lies in shells that aren't named, such as most elements' outer s, or in no orbital, as between the atoms. Most metals' empty p shells aren't projected on, so their neighbours' counts and shares take in part of that weight."], "structure": {"cell": {"a": 12.32}, "sites": [["Zr", "24e", 0.2966, 0, 0], ["Pd", "32f", 0.1176, 0.1176, 0.1176], ["Pd", "32f", 0.3377, 0.3377, 0.3377], ["Al", "4a", 0, 0, 0], ["Al", "24d", 0, 0.25, 0.25]], "relaxed_in": "r²SCAN", "starting_structure": "a guess, made by putting other elements into another crystal's structure, and relaxing or resizing it with learned potentials"}, "values": {"filled_shells": {"Zr 4d": {"electrons_per_atom": 2.8, "centre_eV": -2.27, "lower_mark_eV": -5.3, "upper_mark_eV": -0.3}, "Pd 4d": {"electrons_per_atom": 9.3, "centre_eV": -3.63, "lower_mark_eV": -5.3, "upper_mark_eV": -2.0}, "Al 3p": {"electrons_per_atom": 2.3, "centre_eV": -3.39, "lower_mark_eV": -5.8, "upper_mark_eV": -0.4}}, "states_at_the_fermi_level_per_eV_per_atom": 0.52, "mean_states_per_eV_per_atom_in_ranges_from_the_fermi_level": {"−1.5 to 0 eV": 0.52, "−0.3 to 0 eV": 0.55, "0 to 0.3 eV": 0.4, "0 to 1.5 eV": 0.54}, "shares_at_the_fermi_level_percent": {"Zr 4d": 36, "Al 3p": 23, "Pd 4d": 23, "the rest": 18}, "states_at_the_fermi_level_per_eV_per_atom_of_its_element": {"Zr 4d": 0.9, "Pd 4d": 0.21, "Al 3p": 0.5}}, "ground_state": {"method": "r²SCAN", "program": "our DFT code", "energy_above_hull_meV_per_atom": 0, "magnetic_order": "none"}, "notes_on_the_results": {"notes": ["Within 1.5 eV of the Fermi level the density of states, per eV and atom and averaged over about 0.1 eV, is highest (0.74) at +1.25 eV. Within 1.5 eV of the Fermi level it is lowest (0.23) at −1.45 eV."]}, "run_times": {"this_property": ["Our DFT code, r²SCAN single point with density of states (29 atoms, 5×5×5 k-mesh, 9×9×9 k-mesh for the density of states): 83 s on 16 vCPUs (Intel Xeon)."]}}